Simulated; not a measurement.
{"material": "P6₃/mmc Sr(0001) on I4/mmm Ba₄As₂O(001)", "family": "metals on semiconductors and insulators", "design": {"substrate": "Ba4As2O", "film": "Sr", "fit": 1}, "method": "One abrupt interface between two stoichiometric slabs in vacuum, at 0 K, with the film strained to the substrate. Indices are on the axes of each space group's standard setting. Each crystal was relaxed beforehand in r²SCAN+rVV10 in VASP. The learned potential PET-MAD ranked its faces and endings, and with D3 chose the arrangement, and but for magnetic metals and some other magnets set the film's thinning and inner displacements and each slab's far face, which DFT holds as they are. r²SCAN+rVV10 in our DFT code (PAW, 480 eV, dipole correction) relaxed up to 6 Å on each side of the interface, and the same atoms of each slab alone, for up to three pairs of endings. The values are those of the pair with the highest work of separation less the cost of its two cuts, which is the potential's less what the bare slabs gain in DFT. Band edges are those of the unstrained bulk crystals in HSE06, plus any spin–orbit shift from r²SCAN in VASP, lined up by the atoms' potentials in each slab's middle, and followed to the interface along any field there.", "check_against_measurements": {"summary": "The barriers were compared with published measurements on 249 pairs, whatever face was measured and with a pair's two barriers related by its measured gap, and were 0.45 eV off for electrons and 0.53 for holes (root mean square), with the largest misses on wide gaps. Their differences between two substrates under one metal beat predicting none, though for electrons only narrowly without the gaps of over 5 eV, but those between two metals on one substrate didn't: they were 0.44 eV off against 0.38, though 70% of those measured at 0.2 eV or more had the right sign. The works were compared with those of 62 pairs, mostly from liquid drops on ceramics or glass and then raised by 28% (the median by which the solid metals' calculated surface energies exceed their liquids' measured surface tensions), and were 0.76 J/m² too high on average, most of all on nitrides, SiC and diamond, and their differences were worse than predicting none (1.04 against 0.54 J/m²). The dipole is unchecked. Where two metals' barriers were calculated to differ by 0.65 eV or more, the measured difference was typically a third of that, so a ranking of metals is the calculation's, and may not hold in real contacts. The 25 electron barriers that were calculated at 0.6 eV or less, with 1.5 eV or more for holes, were 0.5 eV too low on average. About a fifth of the library was added after this comparison: most of its magnets, ordered alloys and semimetals, every crystal of over 24 atoms, and those with Pr, Nd or a noble gas. Eleven electron barriers with those metals, seven of them Cr's, were then 0.77 eV off, or 0.43 without Cr on BN, which was 2.2 eV too low. Three more were stopped unfinished.", "properties": {"electron barrier": {"bar": "missed, with an error in a change of substrate of 0.63 eV, against a bar of 0.40 and 1.31 for predicting no change", "least_change_taken_as_resolved": "0.65 eV"}, "hole barrier": {"bar": "missed, with an error in a change of substrate of 0.80 eV, against a bar of 0.40 and 1.71 for predicting no change", "least_change_taken_as_resolved": "0.8 eV"}}, "failed": {"a barrier's change between two metals on one substrate": "an error of 0.44 eV, against a bar of 0.40 and 0.38 for predicting no change", "work of separation": "an error in a change of 1.04 J/m², against a bar of 0.45 and 0.54 for predicting no change"}}, "known_limit": "Against measurements of liquid metals on crystals with a gap, this method's works of separation did worse than predicting no change. They are those of ideal, clean faces, and can be many times the measured ones, above all on diamond, SiC and nitrides. Our DFT code often warns that a k-mesh, which is shifted off Γ, lacks the crystal's symmetry. For 107 bulk crystals with that warning, the HSE06 gaps were within 0.1 eV of VASP's. Its effect on the slabs is untested.", "warnings": ["Nothing tests how far the two crystals would react in time, or whether this interface could be grown. Other faces, endings or oxygen contents can give very different values."], "caution": "Some of these results are doubtful; see the notes after them.", "substrate": {"formula": "Ba4As2O", "space_group": "I4/mmm", "lattice_lengths_A": [5.136, 5.136, 17.242], "face": "(001)", "cells_in_the_ending": 1, "outer_planes_before_relaxing": "Ba, As at 0.7 Å", "on_the_relaxed_bare_face": "each element's outermost atom lies at a depth of 0.0 Å for Ba, 0.7 Å for As and 2.5 Å for O", "hse06_gap_eV": 1.13, "r2scan_rvv10_gap_without_spin_orbit_coupling_eV": 0.94, "spin_orbit_coupling_included": true, "bare_ionisation_energy_eV": 3.3, "bare_electron_affinity_eV": 2.17}, "film": {"formula": "Sr", "space_group": "P6_3/mmc", "lattice_lengths_A": [4.275, 4.275, 7.102], "face": "(0001)", "cells_in_the_ending": 1, "outer_planes_before_relaxing": "Sr, Sr at 3.6 Å", "note": "The lattice lengths are the unstrained crystal's, and the bare levels the strained film's.", "bare_work_function_eV": 2.81}, "fit": "5 cells of Sr(0001) on 3 of Ba₄As₂O(001), with [1-100] along [1-10], in 79.1 Å² and 83 atoms; the film is strained by +1.9% and −1.9% in the plane and +0.0% along its normal", "values": {"electron_barrier_eV": -0.29, "hole_barrier_eV": 1.43, "work_of_separation_J_per_m2": 0.53, "shortest_distance_across_A": 3.12, "interface_dipole_eV": 0.94}, "standard_errors": {"electron_barrier_eV": 0.29, "hole_barrier_eV": 0.29, "interface_dipole_eV": 0.29}, "definitions": {"electron_barrier_eV": "The substrate's conduction edge less the Fermi level.", "hole_barrier_eV": "The Fermi level less the substrate's valence edge.", "work_of_separation_J_per_m2": "The energy to part the interface into two relaxed slabs, with the film still strained.", "shortest_distance_across_A": "The shortest distance between an atom of the substrate and one of the film.", "interface_dipole_eV": "How far joining raises the film's levels against the substrate's, from where a common vacuum level puts them.", "standard_errors": "Rough allowances for tied endings, a field in a slab, charge in r²SCAN's bands or a semimetal's gap on the k-mesh. They aren't statistical, and leave out the method's own error."}, "search": ["the learned potential PET-MAD, with D3's dispersion, relaxed 32 placings, and has a work of separation of 0.56 J/m² for this one", "Ba₄As₂O ends, before relaxing and in one cell of its face, in Ba, As at 0.7 Å", "Sr ends, before relaxing and in one cell of its face, in Sr, Sr at 3.6 Å"], "other_endings": [], "bonding": "shortest distance across 3.12 Å (Sr–As, the film's atom first); contacts within 1.17 times their covalent radii and 0.7 Å of both atoms' shortest: Sr–As 3.8 per nm² at 3.12–3.18 Å, Sr–Ba 2.5 per nm² at 4.15–4.16 Å", "structure": {"cell_A": [[5.136, 5.136, 0.0], [-10.272, 5.136, 0.0], [0.0, 0.0, 50.4]], "symbols": "Ba As Ba Ba O As Ba Ba As Ba Ba O As Ba Ba As Ba Ba O As Ba Ba As Ba Ba O As Ba Ba As Ba Ba O As Ba Ba As Ba Ba O As Ba Ba As Ba Ba O As Ba Ba As Ba Ba O As Ba Ba As Ba Ba O As Ba Sr Sr Sr Sr Sr Sr Sr Sr Sr Sr Sr Sr Sr Sr Sr Sr Sr Sr Sr Sr", "substrate_atoms": 63, "positions_from_the_learned_potential_A": [[-5.13, 5.15, 6.56], [-2.57, 7.7, 7.29], [-2.57, 5.14, 9.53], [-5.14, 7.71, 9.54], [-5.13, 5.14, 9.12], [-2.57, 7.7, 12.03], [-5.14, 5.14, 12.71], [-2.57, 7.7, 15.29], [-5.14, 5.14, 15.97], [-5.14, 7.7, 18.31], [-2.57, 5.14, 18.31], [-2.57, 7.7, 18.31], [-5.14, 5.14, 20.65], [-2.57, 7.7, 21.33], [-5.14, 5.14, 23.91], [-2.57, 7.7, 24.59], [-2.58, 5.14, 27.02], [-5.13, 7.7, 27.01], [-5.15, 5.15, 27.4], [-2.53, 7.67, 29.4], [-5.22, 5.17, 29.98], [0.0, 0.01, 6.56], [2.56, 2.57, 7.29], [-7.71, 5.14, 9.53], [-0.0, 2.57, 9.54], [0.0, 0.0, 9.12], [2.57, 2.57, 12.03], [0.0, 0.0, 12.71], [2.57, 2.57, 15.29], [0.0, 0.0, 15.97], [0.0, 2.57, 18.31], [-7.7, 5.14, 18.31], [2.57, 2.57, 18.31], [0.0, 0.0, 20.65], [2.57, 2.57, 21.33], [0.0, 0.0, 23.91], [2.57, 2.57, 24.59], [-7.71, 5.15, 26.99], [-0.03, 2.56, 27.02], [-5.12, 10.25, 27.4], [2.53, 2.61, 29.41], [-5.09, 10.21, 29.98], [0.0, 5.15, 6.56], [-2.57, 2.57, 7.29], [2.57, 5.14, 9.53], [-5.14, 2.57, 9.54], [0.0, 5.14, 9.12], [-2.57, 2.57, 12.03], [0.0, 5.14, 12.71], [-2.57, 2.57, 15.29], [0.0, 5.14, 15.97], [-0.0, 7.7, 18.31], [2.57, 5.14, 18.31], [-2.57, 2.57, 18.31], [0.0, 5.14, 20.65], [-2.57, 2.57, 21.33], [0.0, 5.14, 23.91], [-2.57, 2.57, 24.59], [2.58, 5.12, 26.99], [-5.13, 2.58, 26.99], [0.01, 5.14, 27.32], [-2.57, 2.57, 29.36], [0.04, 5.17, 29.88], [0.85, 6.0, 43.84], [-1.5, 6.72, 40.4], [0.89, 6.03, 36.1], [-2.12, 7.17, 32.52], [-7.37, 3.94, 43.84], [-4.58, 9.8, 40.4], [-7.47, 3.77, 37.05], [-4.79, 9.82, 34.04], [-3.26, 4.97, 43.84], [-5.61, 5.69, 40.4], [-3.18, 4.92, 36.95], [-5.58, 5.47, 34.04], [-0.18, 1.89, 43.84], [-2.52, 2.61, 40.4], [-0.23, 1.96, 36.94], [-2.54, 2.58, 32.48], [-6.34, 8.05, 43.84], [1.58, 3.64, 40.4], [-6.51, 7.94, 37.04], [2.04, 3.01, 32.53]], "relaxed_positions_A": [[-5.13, 5.15, 6.56], [-2.57, 7.7, 7.29], [-2.57, 5.14, 9.53], [-5.14, 7.71, 9.54], [-5.13, 5.14, 9.12], [-2.57, 7.7, 12.03], [-5.14, 5.14, 12.71], [-2.57, 7.7, 15.29], [-5.14, 5.14, 15.97], [-5.14, 7.7, 18.31], [-2.57, 5.14, 18.31], [-2.57, 7.7, 18.31], [-5.14, 5.14, 20.65], [-2.57, 7.7, 21.33], [-5.14, 5.14, 23.91], [-2.57, 7.7, 24.59], [-2.56, 5.13, 27.06], [-5.12, 7.71, 26.97], [-5.14, 5.16, 27.29], [-2.53, 7.71, 29.27], [-5.22, 5.21, 29.98], [0.0, 0.01, 6.56], [2.56, 2.57, 7.29], [-7.71, 5.14, 9.53], [-0.0, 2.57, 9.54], [0.0, 0.0, 9.12], [2.57, 2.57, 12.03], [0.0, 0.0, 12.71], [2.57, 2.57, 15.29], [0.0, 0.0, 15.97], [0.0, 2.57, 18.31], [-7.7, 5.14, 18.31], [2.57, 2.57, 18.31], [0.0, 0.0, 20.65], [2.57, 2.57, 21.33], [0.0, 0.0, 23.91], [2.57, 2.57, 24.59], [-7.7, 5.16, 26.96], [-0.0, 2.58, 27.05], [-5.11, 10.27, 27.29], [2.57, 2.61, 29.27], [-5.05, 10.2, 29.98], [0.0, 5.15, 6.56], [-2.57, 2.57, 7.29], [2.57, 5.14, 9.53], [-5.14, 2.57, 9.54], [0.0, 5.14, 9.12], [-2.57, 2.57, 12.03], [0.0, 5.14, 12.71], [-2.57, 2.57, 15.29], [0.0, 5.14, 15.97], [0.0, 7.7, 18.31], [2.57, 5.14, 18.31], [-2.57, 2.57, 18.31], [0.0, 5.14, 20.65], [-2.57, 2.57, 21.33], [0.0, 5.14, 23.91], [-2.57, 2.57, 24.59], [2.6, 5.15, 26.98], [-5.12, 2.6, 26.98], [0.03, 5.16, 27.27], [-2.55, 2.58, 29.34], [0.11, 5.25, 29.92], [0.81, 5.94, 44.07], [-1.54, 6.67, 40.63], [0.58, 5.7, 35.49], [-2.25, 7.41, 32.37], [-7.41, 3.89, 44.07], [-4.62, 9.75, 40.63], [-7.58, 3.56, 37.14], [-4.8, 9.96, 34.12], [-3.3, 4.91, 44.07], [-5.65, 5.64, 40.63], [-3.36, 4.63, 37.22], [-5.45, 5.47, 34.12], [-0.22, 1.83, 44.07], [-2.57, 2.56, 40.63], [-0.5, 1.76, 37.22], [-2.39, 2.76, 32.51], [-6.38, 7.99, 44.07], [1.54, 3.58, 40.63], [-6.71, 7.82, 37.14], [2.28, 2.89, 32.37]], "largest_force_eV_per_A": 0.048}, "notes_on_the_results": {"warnings": ["The Fermi level has reached r²SCAN's own conduction band, whose carriers hold it back, so the barriers are less sure. The edges are read just behind the relaxed atoms.", "A negative barrier's size isn't reliable, since the edges were corrected after the charge had settled, and the k-mesh misses the band's extremum. It means that there is little or no barrier, and that the other is about the gap.", "The joined cell has rearranged, moving an atom of Sr in Sr by 1.7 Å, and another search could end elsewhere."]}, "run_times": ["structure search with the learned potential PET-MAD and D3 (83 atoms): 74 s on 16 vCPUs (AMD EPYC).", "r²SCAN+rVV10 potentials and edges of a bulk crystal in our DFT code (7 atoms): 6 s on 16 vCPUs (AMD EPYC).", "HSE06 band edges of a bulk crystal in our DFT code (7 atoms): 10 s on 16 vCPUs (AMD EPYC).", "r²SCAN+rVV10 relaxation of a slab in our DFT code, 2 runs (20 to 83 atoms): 59 to 1,081 s each on 16 vCPUs (Intel Xeon).", "r²SCAN+rVV10 single point of a slab in our DFT code, 2 runs (20 to 83 atoms): 109 to 1,410 s each on 16 vCPUs (Intel Xeon).", "r²SCAN+rVV10 relaxation of a slab in our DFT code (63 atoms): 92 s on 16 vCPUs (Intel Xeon).", "r²SCAN+rVV10 single point of a slab in our DFT code (63 atoms): 246 s on 16 vCPUs (Intel Xeon)."]}